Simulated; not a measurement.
{"property": "local vibrational modes of a defect", "host": "Hf₀.₅Zr₀.₅O₂ in hafnia's polar orthorhombic form, with Hf and Zr in alternate (001) planes", "formula": "HfZrO4", "defect": "C on a site of O paired with W on a site of Hf", "symbol": "C_O–W_Hf", "charge": "-1", "space_group_of_the_host": "Pc", "series": ["Local modes of C on a site of O paired with another defect, in Hf₀.₅Zr₀.₅O₂ in hafnia's polar orthorhombic form, with Hf and Zr in alternate (001) planes", "Local modes of C_O–W_Hf in Hf₀.₅Zr₀.₅O₂ in hafnia's polar orthorhombic form, with Hf and Zr in alternate (001) planes, by charge", "Local modes of C_O–W_Hf(-1) across hosts"], "method": "Every value is calculated by DFT, and not measured, in the plane-wave PAW program VASP 6.6.1, and is in the meta-GGA r²SCAN unless it's under another method's name. The cell has 96 sites, on the lattice of r²SCAN in our DFT code, with one mean-value k-point, a cutoff of 500 eV and the PAW files C_GW_new, Hf_sv_GW, O_GW_new, W_sv_GW and Zr_sv_GW. Its charge has a uniform background, and its forces no correction for that. Each run began with a rough one in PBEsol, from neutral atoms, whose mismatch in charge can set off a BRMIX warning there. The form and spin that it starts from were the lowest at this charge in HSE06, in a search of many sites, shapes and spins in our DFT code, on an earlier build, in which this charge is stable for some Fermi levels. That leaves out states whose carrier spreads into the host's bands. Such a search misses a lower form in about 4% of cases. r²SCAN relaxed that start, and moved the light atom (C#1) by ±0.02 Å along three axes. The other force constants began as the perfect supercell's in r²SCAN, with guessed springs for new bonds. Those that a local mode needs were then calculated, by further moves along it, until at least 95% of it lay along calculated moves. That analysis is by our own code. To compare methods, the screened hybrid HSE06 and the GGAs PBEsol and RPBE were each set to relax the defect in that cell, and to move it there along the highest of those modes, up to three (only the highest of a degenerate set), allowing for a small change in their shape. All keep that one lattice. Each method's own would change its values. There is no dispersion term, spin–orbit coupling, temperature or zero-point expansion of the lattice.", "lab_check": "For modes of heavier atoms, r²SCAN passed a check against 45 measured lines in semiconductors, with none in an oxide. It found no mode for one. Its harmonic values of the rest were 2.0% off on average and 9% at worst, and its changes between defects in one host were 8% off, with the right sign in 269 of the 270 that were over 3%. HSE06 was about 2% off, and PBEsol and RPBE 3 to 4% too low. Over both H and heavier atoms, 45 isotope shifts were 4.6% off. Most of the measured lines were read in abstracts, reviews and tables, and no mode in a gap of the host's bands was among them.", "known_error": "In 95 defects in oxides, nitrides and other crystals with wide gaps, a cell of about twice this size changed local modes by 0.5% on average and 2.6% at most, but for one that relaxed otherwise. A 2×2×2 k-mesh changed those of about 120 defects by 0.2% on average and 3% at most. Harder PAW files at 950 eV changed 115 defects' modes by 0.5% on average and 7% at most. Moving every atom changed three defects' by at most 0.2%. A mode near a band's edge can count as local in one cell and not in another, and one can be missed if it's weakly localised, above all in a gap, or if it lies mostly on a displaced neighbour. Under 1,000 cm⁻¹ HSE06's values, which come from its forces, are now and then rough. ", "definitions": "A local mode here lies outside the perfect crystal's phonon bands (over 1% above their top, or in a gap and 2.5% clear of them), and has at least 30% of its kinetic energy on the light atoms and their neighbours. The defect's other atoms may have modes of their own, which are given apart, and only where they were calculated and lie over 2% above the bands. The point group is that of the atoms within about 3 Å of the defect, to 0.05 Å. Modes that it makes degenerate are given as one, at their mean, since the cell's shape and its k-points can split them, and can lower the point group too. Wavenumbers are harmonic unless they're called anharmonic, and are for each element's commonest isotope. Whether a mode shows in infrared absorption or Raman scattering isn't calculated. A light atom's force constants and own wavenumbers are with every other atom held, along its three principal axes, and aren't lines of a spectrum. Its quartiles are those of the wavenumbers among which its kinetic energy along that axis is shared once all atoms move. Inside the host's bands these are rough, since they rest mostly on the perfect crystal's force constants, and are no sharp lines. A small v is a vacancy.", "structure_in_r²SCAN": {"shape": "One C lies on a 3-fold site of O, with 1 W at 1.80 Å, 2 Zr at 2.14 to 2.21 Å and 2 O at 2.59 to 2.75 Å. One W lies 0.34 Å from a 7-fold site of Hf, with 1 C at 1.80 Å and 5 O at 2.02 to 2.33 Å. Those two atoms are 1.80 Å apart.", "point_group": "C1", "atoms_Å": {"C#1": "0.000 0.000 0.000", "W#2": "-0.353 -0.796 -1.574", "Zr#3": "-0.873 1.814 0.738", "Zr#4": "1.828 -0.997 0.738", "O#5": "0.745 -2.418 -0.543"}, "largest_force_left_eV/Å": 0.007}, "electrons_in_r²SCAN": {"net_spin_μB": 1, "moments_in_the_atoms'_spheres_μB": {"C#1": -0.05, "W#2": 0.84}, "least_gap_within_one_spin_at_the_k_point_eV": 1.49, "energies_of_other_net_spins_above_it_unrelaxed_eV": {"3 μB": 2.73}}, "top_of_the_host's_phonon_bands_in_r²SCAN": "784 cm⁻¹, from the force constants of a perfect cell of 144 sites. Those lack the long-range field of the longest longitudinal optical waves, which may lie higher, or in a gap. Without that field a gap among the optical bands can also close, and a mode in it then isn't listed.", "local_modes": [{"r²SCAN_wavenumber_cm⁻¹": 1031, "degeneracy": 1, "lies": "31% above the host's phonon bands", "motion": "It mainly stretches W#2–C#1.", "shares_of_its_kinetic_energy": {"C#1": 0.93, "W#2": 0.03}, "moves_for_a_longest_of_1": {"C#1": "0.09 0.58 0.81", "O#5": "0.02 -0.05 0.01"}, "changes_of_bonds_with_those_moves": {"C#1–W#2": 1.03, "C#1–Zr#3": -0.75, "C#1–O#5": 0.74}, "isotopes_in_r²SCAN": [{"change": "¹³C in place of ¹²C at C#1", "wavenumber_cm⁻¹": 993, "shift_cm⁻¹": -37.5}], "by_method_cm⁻¹": {"r²SCAN": 1031, "HSE06": 1062, "PBEsol": 1000, "RPBE": 1002}, "methods'_range_as_%_of_their_mean": 6.1}], "light_atoms_in_r²SCAN": [{"atom": "C#1", "neighbours_Å": {"W#2": 1.799, "Zr#3": 2.144, "Zr#4": 2.209, "O#5": 2.587}, "principal_axes": [{"axis": "0.09 0.58 0.81", "force_constant_eV/Å²": 43.9, "own_wavenumber_cm⁻¹": 998, "quartiles_cm⁻¹": [1030, 1030, 1030]}, {"axis": "-0.77 0.56 -0.31", "force_constant_eV/Å²": 20.2, "own_wavenumber_cm⁻¹": 677, "quartiles_cm⁻¹": [600, 730, 750]}, {"axis": "0.63 0.60 -0.50", "force_constant_eV/Å²": 5.58, "own_wavenumber_cm⁻¹": 356, "quartiles_cm⁻¹": [250, 310, 420]}]}], "bonds_by_method_Å": {"C#1–W#2": {"r²SCAN": 1.799, "HSE06": 1.785, "PBEsol": 1.809, "RPBE": 1.814}}, "host_crystal": {"primitive_cell_Å": ["0.0000 5.0511 0.0000", "-0.0077 0.0000 5.0781", "5.2654 0.0000 -0.0080"], "supercell_matrices": {"96 sites": [[0, 0, 2], [1, 2, 0], [-2, 0, 1]]}}, "run_times": ["r²SCAN relaxation, force constants and local modes, in VASP, in the small cell (96 atoms): 4,435 s on 16 vCPUs (Intel Xeon).", "HSE06 relaxation and displacements, in VASP, in the small cell (96 atoms): 26,633 s on 32 vCPUs (AMD EPYC).", "PBEsol relaxation and displacements, in VASP, in the small cell (96 atoms): 1,781 s on 16 vCPUs (Intel Xeon).", "RPBE relaxation and displacements, in VASP, in the small cell (96 atoms): 1,747 s on 16 vCPUs (Intel Xeon).", "r²SCAN single point at another spin, in VASP, in the small cell (96 atoms): 488 s on 16 vCPUs (AMD EPYC)."]}